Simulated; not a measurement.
{"material": "Pm-3m Ti₃AlC(110) on P-3m1 SrMg₂N₂(10-11)", "family": "metals on semiconductors and insulators", "design": {"substrate": "SrMg2N2", "film": "Ti3AlC", "fit": 1}, "method": "One abrupt interface between two stoichiometric slabs in vacuum, at 0 K, with the film strained to the substrate. Indices are on the axes of each space group's standard setting. Each crystal was relaxed beforehand in r²SCAN+rVV10 in VASP. The learned potential PET-MAD ranked its faces and endings, and with D3 chose the arrangement, and but for magnetic metals and some other magnets set the film's thinning and inner displacements and each slab's far face, which DFT holds as they are. r²SCAN+rVV10 in our DFT code (PAW, 480 eV, dipole correction) relaxed up to 6 Å on each side of the interface, and the same atoms of each slab alone, for up to three pairs of endings. The values are those of the pair with the highest work of separation less the cost of its two cuts, which is the potential's less what the bare slabs gain in DFT. Band edges are those of the unstrained bulk crystals in HSE06, plus any spin–orbit shift from r²SCAN in VASP, lined up by the atoms' potentials in each slab's middle, and followed to the interface along any field there.", "check_against_measurements": {"summary": "The barriers were compared with published measurements on 249 pairs, whatever face was measured and with a pair's two barriers related by its measured gap, and were 0.45 eV off for electrons and 0.53 for holes (root mean square), with the largest misses on wide gaps. Their differences between two substrates under one metal beat predicting none, though for electrons only narrowly without the gaps of over 5 eV, but those between two metals on one substrate didn't: they were 0.44 eV off against 0.38, though 70% of those measured at 0.2 eV or more had the right sign. The works were compared with those of 62 pairs, mostly from liquid drops on ceramics or glass and then raised by 28% (the median by which the solid metals' calculated surface energies exceed their liquids' measured surface tensions), and were 0.76 J/m² too high on average, most of all on nitrides, SiC and diamond, and their differences were worse than predicting none (1.04 against 0.54 J/m²). The dipole is unchecked. Where two metals' barriers were calculated to differ by 0.65 eV or more, the measured difference was typically a third of that, so a ranking of metals is the calculation's, and may not hold in real contacts. The 25 electron barriers that were calculated at 0.6 eV or less, with 1.5 eV or more for holes, were 0.5 eV too low on average. About a fifth of the library was added after this comparison: most of its magnets, ordered alloys and semimetals, every crystal of over 24 atoms, and those with Pr, Nd or a noble gas. Eleven electron barriers with those metals, seven of them Cr's, were then 0.77 eV off, or 0.43 without Cr on BN, which was 2.2 eV too low. Three more were stopped unfinished.", "properties": {"electron barrier": {"bar": "missed, with an error in a change of substrate of 0.63 eV, against a bar of 0.40 and 1.31 for predicting no change", "least_change_taken_as_resolved": "0.65 eV"}, "hole barrier": {"bar": "missed, with an error in a change of substrate of 0.80 eV, against a bar of 0.40 and 1.71 for predicting no change", "least_change_taken_as_resolved": "0.8 eV"}}, "failed": {"a barrier's change between two metals on one substrate": "an error of 0.44 eV, against a bar of 0.40 and 0.38 for predicting no change", "work of separation": "an error in a change of 1.04 J/m², against a bar of 0.45 and 0.54 for predicting no change"}}, "known_limit": "Against measurements of liquid metals on crystals with a gap, this method's works of separation did worse than predicting no change. They are those of ideal, clean faces, and can be many times the measured ones, above all on diamond, SiC and nitrides.", "warnings": ["Nothing tests how far the two crystals would react in time, or whether this interface could be grown. Other faces, endings or oxygen contents can give very different values."], "caution": "Some of these results are doubtful; see the notes after them.", "substrate": {"formula": "SrMg2N2", "space_group": "P-3m1", "lattice_lengths_A": [3.603, 3.603, 6.334], "face": "(10-11)", "cells_in_the_ending": 1, "outer_planes_before_relaxing": "Mg, SrN₂ at 0.8 Å, Mg at 1.7 Å, Mg at 2.8 Å", "on_the_relaxed_bare_face": "each element's outermost atom lies at a depth of 0.0 Å for Mg, 0.5 Å for Sr and 0.5 Å for N", "hse06_gap_eV": 2.95, "r2scan_rvv10_gap_without_spin_orbit_coupling_eV": 2.42, "spin_orbit_coupling_included": true, "bare_ionisation_energy_eV": 3.59, "bare_electron_affinity_eV": 0.64}, "film": {"formula": "Ti3AlC", "space_group": "Pm-3m", "lattice_lengths_A": [4.163, 4.163, 4.163], "face": "(110)", "cells_in_the_ending": 1, "outer_planes_before_relaxing": "Ti, TiAlC at 1.5 Å, Ti₂ at 2.9 Å (the cut goes through a plane of Ti₂, and leaves it partly filled, with Ti)", "on_the_relaxed_bare_face": "each element's outermost atom lies at a depth of 0.0 Å for Ti, 1.0 Å for C and 1.3 Å for Al", "note": "The lattice lengths are the unstrained crystal's, and the bare levels the strained film's.", "bare_work_function_eV": 2.86}, "fit": "5 cells of Ti₃AlC(110) on 5 of SrMg₂N₂(10-11), with [1-1-1] along [2-1-1-3], in 127.2 Å² and 275 atoms; the film is strained by +3.3% and +0.4% in the plane and −1.3% along its normal", "values": {"electron_barrier_eV": 0.88, "hole_barrier_eV": 2.07, "work_of_separation_J_per_m2": 2.05, "shortest_distance_across_A": 1.9, "interface_dipole_eV": 1.33}, "standard_errors": {}, "definitions": {"electron_barrier_eV": "The substrate's conduction edge less the Fermi level.", "hole_barrier_eV": "The Fermi level less the substrate's valence edge.", "work_of_separation_J_per_m2": "The energy to part the interface into two relaxed slabs, with the film still strained.", "shortest_distance_across_A": "The shortest distance between an atom of the substrate and one of the film.", "interface_dipole_eV": "How far joining raises the film's levels against the substrate's, from where a common vacuum level puts them."}, "search": ["the learned potential PET-MAD, with D3's dispersion, relaxed 32 placings of 3 pairs of endings, and has a work of separation of 2.30 J/m² for this one", "SrMg₂N₂ ends, before relaxing and in one cell of its face, in Mg, SrN₂ at 0.8 Å, Mg at 1.7 Å, Mg at 2.8 Å", "Ti₃AlC ends, before relaxing and in one cell of its face, in Ti, TiAlC at 1.5 Å, Ti₂ at 2.9 Å (the cut goes through a plane of Ti₂, and leaves it partly filled, with Ti)"], "other_endings": ["in the same DFT with Ti₃AlC ending in Ti₂, TiAlC at 1.5 Å, Ti₂ at 2.9 Å, which ranks 0.18 J/m² behind: electron barrier 0.07 eV, hole barrier 2.87 eV, dipole +2.56 eV and work of separation 1.93 J/m², with a bare work function of 3.28 eV for Ti₃AlC and Ti–N nearest across (its joined cell's furthest atom, of Mg, moved 2.07 Å; less sure, for a field in a slab, a rearranged joined cell and the start of a reaction or of mixing)", "in the same DFT with Ti₃AlC ending in TiAlC, Ti₂ at 1.5 Å, TiAlC at 2.9 Å, which ranks 0.30 J/m² behind: electron barrier 0.89 eV, hole barrier 2.06 eV, dipole +2.27 eV and work of separation 1.85 J/m², with a bare work function of 3.80 eV for Ti₃AlC and Ti–N nearest across (its joined cell's furthest atom, of Mg, moved 1.61 Å; less sure, for a rearranged joined cell and the start of a reaction or of mixing)"], "bonding": "shortest distance across 1.90 Å (Ti–N, the film's atom first); contacts within 1.17 times their covalent radii and 0.7 Å of both atoms' shortest: Ti–N 3.9 per nm² at 1.90–1.96 Å, C–Mg 2.4 per nm² at 2.19–2.41 Å, Ti–Mg 3.1 per nm² at 2.54–3.06 Å, Al–Mg 2.4 per nm² at 2.81–2.97 Å, C–Sr 1.6 per nm² at 2.81–2.83 Å, Ti–Sr 1.6 per nm² at 3.33–3.63 Å, Al–Sr 1.6 per nm² at 3.39–3.56 Å", "structure": {"cell_A": [[1.801, 7.061, 0.0], [-16.212, 7.061, 0.0], [0.0, 0.0, 44.8]], "symbols": "Mg N Sr N Mg Mg N Sr N Mg Mg N Sr N Mg Mg N Sr N Mg Mg N Sr N Mg Mg N Sr N Mg Mg N Sr N Mg Mg N Sr N Mg Mg N Sr N Mg Mg N Sr N Mg Mg N Sr N Mg Mg N Sr N Mg Mg N Sr N Mg Mg N Sr N Mg Mg N Sr N Mg Mg N Sr N Mg Mg N Sr N Mg Mg N Sr N Mg Mg N Sr N Mg Mg N Sr N Mg Mg N Sr N Mg Mg N Sr N Mg Mg N Sr N Mg Mg N Sr N Mg Mg N Sr N Mg Mg N Sr N Mg Mg N Sr N Mg Mg N Sr N Mg Mg N Sr N Mg Mg N Sr N Mg Mg N Sr N Mg Mg N Sr N Mg Mg N Sr N Mg Mg N Sr N Mg Mg N Sr N Mg Ti Ti Al C Ti Ti Ti Al C Ti Ti Ti Al C Ti Ti Ti Al C Ti Ti Ti Al C Ti Ti Ti Al C Ti Ti Ti Al C Ti Ti Ti Al C Ti Ti Ti Al C Ti Ti Ti Al C Ti Ti Ti Al C Ti Ti Ti Al C Ti Ti Ti Al C Ti Ti Ti Al C Ti Ti Ti Al C Ti Ti Ti Al C Ti Ti Ti Al C Ti Ti Ti Al C Ti Ti Ti Al C Ti Ti Ti Al C Ti", "substrate_atoms": 175, "positions_from_the_learned_potential_A": [[-12.61, 9.84, 7.18], [-10.81, 10.78, 7.69], [-12.61, 12.98, 7.64], [-12.61, 7.88, 8.09], [-10.81, 8.8, 8.77], [-10.81, 11.28, 9.77], [-12.61, 12.23, 10.46], [-12.61, 7.19, 10.65], [-10.81, 9.29, 10.82], [-12.61, 10.24, 11.46], [-12.61, 12.65, 12.6], [-12.61, 6.55, 13.28], [-10.81, 8.61, 13.43], [-12.61, 10.66, 13.58], [-10.81, 11.62, 14.26], [-12.61, 6.97, 15.4], [-10.81, 7.93, 16.08], [-12.61, 9.99, 16.23], [-10.81, 12.04, 16.38], [-12.61, 13.0, 17.06], [-10.81, 8.35, 18.2], [-12.61, 9.31, 18.88], [-10.81, 11.36, 19.03], [-14.41, 6.36, 19.17], [-12.61, 7.32, 19.86], [-12.62, 9.76, 20.96], [-10.77, 10.73, 21.62], [-12.57, 12.86, 21.85], [-12.61, 7.79, 21.99], [-10.84, 8.76, 22.61], [-10.6, 11.18, 23.64], [-12.5, 12.21, 24.38], [-12.75, 7.28, 24.96], [-10.6, 9.26, 24.64], [-12.18, 10.37, 25.3], [-9.01, 9.84, 7.18], [-7.21, 10.78, 7.69], [-10.81, 5.92, 7.64], [-9.01, 7.88, 8.09], [-7.21, 8.8, 8.77], [-9.01, 4.22, 9.77], [-10.81, 5.17, 10.46], [-9.01, 7.19, 10.65], [-7.21, 9.29, 10.82], [-9.01, 10.24, 11.46], [-10.81, 5.59, 12.6], [-9.01, 6.55, 13.28], [-7.21, 8.61, 13.43], [-9.01, 10.66, 13.58], [-9.01, 4.56, 14.26], [-9.01, 6.97, 15.4], [-7.21, 7.93, 16.08], [-9.01, 9.99, 16.23], [-9.01, 4.98, 16.38], [-10.81, 5.94, 17.06], [-7.21, 8.35, 18.2], [-9.01, 9.31, 18.88], [-9.01, 4.3, 19.03], [-10.81, 6.36, 19.17], [-9.01, 7.32, 19.86], [-8.99, 9.74, 20.99], [-7.23, 10.7, 21.82], [-10.8, 5.77, 21.76], [-9.02, 7.73, 21.97], [-7.21, 8.72, 22.71], [-7.47, 11.02, 24.13], [-10.96, 5.25, 24.56], [-9.22, 7.12, 24.45], [-7.19, 9.02, 24.87], [-8.95, 9.26, 26.11], [-5.41, 9.84, 7.18], [-5.41, 3.72, 7.69], [-7.2, 5.92, 7.64], [-5.41, 7.88, 8.09], [-3.61, 8.8, 8.77], [-5.4, 4.22, 9.77], [-7.21, 5.17, 10.46], [-5.4, 7.19, 10.65], [-3.6, 9.29, 10.82], [-7.21, 3.18, 11.46], [-7.21, 5.59, 12.6], [-5.4, 6.55, 13.28], [-3.6, 8.61, 13.43], [-7.21, 3.6, 13.58], [-5.4, 4.56, 14.26], [-5.4, 6.97, 15.4], [-3.6, 7.93, 16.08], [-5.4, 9.99, 16.23], [-5.4, 4.98, 16.38], [-7.21, 5.94, 17.06], [-3.6, 8.35, 18.2], [-5.4, 9.31, 18.88], [-5.4, 4.3, 19.03], [-7.21, 6.36, 19.17], [-5.4, 7.32, 19.86], [-5.43, 9.71, 21.03], [-5.42, 3.54, 21.83], [-7.23, 5.58, 21.9], [-5.46, 7.69, 21.98], [-3.68, 8.56, 22.63], [-5.01, 3.72, 23.97], [-7.53, 5.02, 24.92], [-5.59, 6.87, 24.58], [-3.76, 8.88, 24.77], [-5.46, 10.02, 25.65], [-0.0, 2.78, 7.18], [-14.41, 10.78, 7.69], [0.0, 5.92, 7.64], [-0.0, 0.82, 8.09], [-14.41, 8.8, 8.77], [-14.41, 11.28, 9.77], [-0.0, 5.17, 10.46], [-0.0, 0.13, 10.65], [-14.41, 9.29, 10.82], [-0.0, 3.18, 11.46], [-0.0, 5.59, 12.6], [-14.41, 13.61, 13.28], [-14.41, 8.61, 13.43], [-0.0, 3.6, 13.58], [-14.41, 11.62, 14.26], [-14.41, 14.03, 15.4], [-14.41, 7.93, 16.08], [0.0, 2.92, 16.23], [-14.41, 12.04, 16.38], [0.0, 5.94, 17.06], [-14.41, 8.35, 18.2], [0.0, 2.25, 18.88], [-14.41, 11.36, 19.03], [-0.0, 6.36, 19.17], [0.0, 0.26, 19.86], [0.02, 2.66, 20.96], [-14.39, 10.68, 21.66], [0.03, 5.62, 21.8], [0.06, 0.7, 21.93], [-14.41, 8.71, 22.66], [-14.25, 11.2, 23.68], [-0.03, 4.91, 24.25], [1.6, 6.49, 25.4], [-14.17, 9.47, 24.9], [0.04, 3.0, 25.07], [-3.61, 2.78, 7.18], [-1.8, 3.72, 7.69], [-3.6, 5.92, 7.64], [-1.8, 7.88, 8.09], [-1.8, 1.74, 8.77], [-1.8, 4.22, 9.77], [-3.6, 5.17, 10.46], [-1.8, 7.19, 10.65], [-1.8, 2.23, 10.82], [-3.6, 3.18, 11.46], [-3.6, 5.59, 12.6], [-1.8, 6.55, 13.28], [-1.8, 1.55, 13.43], [-3.6, 3.6, 13.58], [-1.8, 4.56, 14.26], [-1.8, 6.97, 15.4], [-1.8, 0.87, 16.08], [-3.6, 2.92, 16.23], [-1.8, 4.98, 16.38], [-3.6, 5.94, 17.06], [-1.8, 1.29, 18.2], [-3.6, 2.25, 18.88], [-1.8, 4.3, 19.03], [-3.6, 6.36, 19.17], [-1.8, 7.32, 19.86], [-3.61, 2.62, 21.02], [-1.83, 3.56, 21.67], [-3.64, 5.64, 21.77], [-1.8, 7.71, 21.98], [-1.7, 1.55, 22.6], [-1.93, 3.98, 23.73], [-3.57, 5.16, 24.32], [-1.66, 6.98, 24.44], [-1.7, 1.94, 24.7], [-3.23, 4.93, 26.32], [-9.06, 8.93, 37.62], [-11.65, 9.82, 36.49], [-10.62, 7.08, 36.37], [-9.66, 10.5, 36.61], [-8.09, 6.36, 35.24], [-9.14, 9.13, 34.96], [-10.56, 6.95, 33.57], [-11.64, 9.81, 33.64], [-8.57, 7.63, 33.62], [-9.1, 9.04, 32.18], [-8.02, 6.21, 32.18], [-11.65, 9.74, 30.74], [-10.57, 6.95, 30.71], [-9.66, 10.44, 30.71], [-8.02, 6.34, 29.37], [-9.09, 9.08, 29.14], [-10.5, 6.91, 27.95], [-11.63, 9.77, 27.95], [-8.56, 7.52, 27.61], [-7.87, 5.65, 26.71], [-6.9, 3.28, 37.62], [-9.49, 4.17, 36.49], [-6.66, 8.49, 36.37], [-7.5, 4.85, 36.61], [-4.13, 7.77, 35.24], [-6.98, 3.48, 34.96], [-6.6, 8.36, 33.57], [-9.48, 4.16, 33.64], [-4.61, 9.04, 33.62], [-6.94, 3.39, 32.18], [-4.06, 7.62, 32.18], [-9.51, 4.16, 30.8], [-6.61, 8.41, 30.67], [-7.49, 4.82, 30.73], [-4.1, 7.79, 29.37], [-7.09, 3.57, 29.1], [-6.61, 8.31, 27.7], [-7.75, 11.19, 28.04], [-4.66, 9.18, 27.75], [-3.62, 8.08, 26.49], [-2.94, 4.7, 37.62], [-5.53, 5.58, 36.49], [-4.5, 2.84, 36.37], [-3.54, 6.26, 36.61], [-1.97, 2.13, 35.24], [-3.02, 4.9, 34.96], [-4.44, 2.72, 33.57], [-5.52, 5.57, 33.64], [-2.45, 3.39, 33.62], [-2.98, 4.8, 32.18], [-1.9, 1.97, 32.18], [-5.51, 5.55, 30.77], [-4.45, 2.76, 30.77], [-3.53, 6.27, 30.74], [-1.97, 2.12, 29.42], [-2.97, 4.98, 29.21], [-4.48, 2.91, 28.05], [-5.47, 5.73, 27.97], [-2.48, 3.51, 27.8], [-2.0, 1.96, 26.6], [1.03, 6.11, 37.62], [-1.56, 6.99, 36.49], [-0.53, 4.26, 36.37], [-1.37, 0.61, 36.61], [-14.22, 10.6, 35.24], [0.94, 6.31, 34.96], [-0.47, 4.13, 33.57], [-1.56, 6.98, 33.64], [-14.69, 11.87, 33.62], [0.98, 6.21, 32.18], [-14.15, 10.45, 32.18], [-1.56, 6.98, 30.78], [-0.48, 4.16, 30.7], [0.43, 7.63, 30.72], [-14.2, 10.52, 29.42], [0.98, 6.29, 29.13], [-0.46, 4.18, 27.84], [-1.52, 7.04, 27.94], [-14.65, 11.81, 27.72], [-14.2, 9.96, 26.82], [-13.02, 7.52, 37.62], [-15.61, 8.41, 36.49], [-12.78, 12.73, 36.37], [-13.62, 9.08, 36.61], [-10.25, 12.01, 35.24], [-13.11, 7.72, 34.96], [-12.72, 12.6, 33.57], [-15.61, 8.39, 33.64], [-12.53, 6.22, 33.62], [-13.07, 7.62, 32.18], [-10.18, 11.86, 32.18], [-15.62, 8.36, 30.82], [-12.72, 12.62, 30.66], [-13.62, 9.01, 30.71], [-10.24, 11.91, 29.32], [-13.23, 7.69, 29.03], [-12.61, 12.38, 27.77], [-15.84, 8.46, 28.07], [-12.48, 6.21, 27.64], [-9.7, 11.94, 26.38]], "relaxed_positions_A": [[-12.61, 9.84, 7.18], [-10.81, 10.78, 7.69], [-12.61, 12.98, 7.64], [-12.61, 7.88, 8.09], [-10.81, 8.8, 8.77], [-10.81, 11.28, 9.77], [-12.61, 12.23, 10.46], [-12.61, 7.19, 10.65], [-10.81, 9.29, 10.82], [-12.61, 10.24, 11.46], [-12.61, 12.65, 12.6], [-12.61, 6.55, 13.28], [-10.81, 8.61, 13.43], [-12.61, 10.66, 13.58], [-10.81, 11.62, 14.26], [-12.61, 6.97, 15.4], [-10.81, 7.93, 16.08], [-12.61, 9.99, 16.23], [-10.81, 12.04, 16.38], [-12.61, 13.0, 17.06], [-10.81, 8.35, 18.2], [-12.61, 9.31, 18.88], [-10.81, 11.36, 19.03], [-14.41, 6.36, 19.17], [-12.61, 7.32, 19.86], [-12.61, 9.76, 20.97], [-10.77, 10.73, 21.61], [-12.58, 12.86, 21.86], [-12.61, 7.8, 21.98], [-10.85, 8.76, 22.64], [-10.62, 11.19, 23.65], [-12.51, 12.21, 24.35], [-12.81, 7.26, 24.99], [-10.58, 9.29, 24.67], [-12.18, 10.38, 25.33], [-9.01, 9.84, 7.18], [-7.21, 10.78, 7.69], [-10.81, 5.92, 7.64], [-9.01, 7.88, 8.09], [-7.21, 8.8, 8.77], [-9.01, 4.22, 9.77], [-10.81, 5.17, 10.46], [-9.01, 7.19, 10.65], [-7.21, 9.29, 10.82], [-9.01, 10.24, 11.46], [-10.81, 5.59, 12.6], [-9.01, 6.55, 13.28], [-7.21, 8.61, 13.43], [-9.01, 10.66, 13.58], [-9.01, 4.56, 14.26], [-9.01, 6.97, 15.4], [-7.21, 7.93, 16.08], [-9.01, 9.99, 16.23], [-9.01, 4.98, 16.38], [-10.81, 5.94, 17.06], [-7.21, 8.35, 18.2], [-9.01, 9.31, 18.88], [-9.01, 4.3, 19.03], [-10.81, 6.36, 19.17], [-9.01, 7.32, 19.86], [-8.99, 9.74, 21.0], [-7.23, 10.71, 21.78], [-10.81, 5.77, 21.78], [-9.03, 7.73, 21.97], [-7.22, 8.72, 22.71], [-7.48, 11.04, 24.11], [-10.97, 5.26, 24.56], [-9.23, 7.14, 24.48], [-7.2, 9.04, 24.82], [-8.87, 9.29, 26.11], [-5.41, 9.84, 7.18], [-5.41, 3.72, 7.69], [-7.2, 5.92, 7.64], [-5.41, 7.88, 8.09], [-3.61, 8.8, 8.77], [-5.4, 4.22, 9.77], [-7.21, 5.17, 10.46], [-5.4, 7.19, 10.65], [-3.6, 9.29, 10.82], [-7.21, 3.18, 11.46], [-7.21, 5.59, 12.6], [-5.4, 6.55, 13.28], [-3.6, 8.61, 13.43], [-7.21, 3.6, 13.58], [-5.4, 4.56, 14.26], [-5.4, 6.97, 15.4], [-3.6, 7.93, 16.08], [-5.4, 9.99, 16.23], [-5.4, 4.98, 16.38], [-7.21, 5.94, 17.06], [-3.6, 8.35, 18.2], [-5.4, 9.31, 18.88], [-5.4, 4.3, 19.03], [-7.21, 6.36, 19.17], [-5.4, 7.32, 19.86], [-5.43, 9.71, 21.03], [-5.41, 3.55, 21.81], [-7.23, 5.59, 21.92], [-5.47, 7.68, 21.96], [-3.69, 8.57, 22.63], [-5.0, 3.71, 24.0], [-7.53, 5.04, 24.93], [-5.6, 6.89, 24.61], [-3.79, 8.88, 24.75], [-5.5, 10.0, 25.64], [-0.0, 2.78, 7.18], [-14.41, 10.78, 7.69], [0.0, 5.92, 7.64], [-0.0, 0.82, 8.09], [-14.41, 8.8, 8.77], [-14.41, 11.28, 9.77], [-0.0, 5.17, 10.46], [-0.0, 0.13, 10.65], [-14.41, 9.29, 10.82], [-0.0, 3.18, 11.46], [0.0, 5.59, 12.6], [-14.41, 13.61, 13.28], [-14.41, 8.61, 13.43], [0.0, 3.6, 13.58], [-14.41, 11.62, 14.26], [-14.41, 14.03, 15.4], [-14.41, 7.93, 16.08], [0.0, 2.92, 16.23], [-14.41, 12.04, 16.38], [0.0, 5.94, 17.06], [-14.41, 8.35, 18.2], [0.0, 2.25, 18.88], [-14.41, 11.36, 19.03], [0.0, 6.36, 19.17], [0.0, 0.26, 19.86], [0.02, 2.66, 20.96], [-14.39, 10.69, 21.64], [0.04, 5.63, 21.81], [0.06, 0.71, 21.91], [-14.42, 8.7, 22.66], [-14.26, 11.19, 23.68], [-0.03, 4.9, 24.23], [1.58, 6.42, 25.48], [-14.17, 9.49, 24.94], [0.03, 3.02, 25.12], [-3.61, 2.78, 7.18], [-1.8, 3.72, 7.69], [-3.6, 5.92, 7.64], [-1.8, 7.88, 8.09], [-1.8, 1.74, 8.77], [-1.8, 4.22, 9.77], [-3.6, 5.17, 10.46], [-1.8, 7.19, 10.65], [-1.8, 2.23, 10.82], [-3.6, 3.18, 11.46], [-3.6, 5.59, 12.6], [-1.8, 6.55, 13.28], [-1.8, 1.55, 13.43], [-3.6, 3.6, 13.58], [-1.8, 4.56, 14.26], [-1.8, 6.97, 15.4], [-1.8, 0.87, 16.08], [-3.6, 2.92, 16.23], [-1.8, 4.98, 16.38], [-3.6, 5.94, 17.06], [-1.8, 1.29, 18.2], [-3.6, 2.25, 18.88], [-1.8, 4.3, 19.03], [-3.6, 6.36, 19.17], [-1.8, 7.32, 19.86], [-3.61, 2.62, 21.03], [-1.83, 3.57, 21.65], [-3.65, 5.63, 21.79], [-1.8, 7.71, 21.98], [-1.69, 1.55, 22.61], [-1.92, 3.96, 23.74], [-3.55, 5.14, 24.33], [-1.66, 6.96, 24.43], [-1.7, 1.95, 24.71], [-3.25, 4.9, 26.33], [-9.05, 8.92, 37.68], [-11.64, 9.81, 36.55], [-10.61, 7.07, 36.43], [-9.65, 10.49, 36.67], [-8.08, 6.35, 35.3], [-9.13, 9.12, 35.02], [-10.55, 6.94, 33.63], [-11.63, 9.8, 33.7], [-8.56, 7.62, 33.68], [-9.09, 9.03, 32.24], [-8.01, 6.2, 32.24], [-11.63, 9.76, 30.79], [-10.56, 6.97, 30.78], [-9.64, 10.43, 30.75], [-8.06, 6.35, 29.45], [-9.05, 9.08, 29.18], [-10.49, 6.92, 28.0], [-11.6, 9.78, 28.01], [-8.55, 7.53, 27.6], [-7.87, 5.68, 26.72], [-6.88, 3.27, 37.68], [-9.48, 4.16, 36.55], [-6.64, 8.48, 36.43], [-7.48, 4.84, 36.67], [-4.12, 7.76, 35.3], [-6.97, 3.47, 35.02], [-6.58, 8.35, 33.63], [-9.47, 4.15, 33.7], [-4.59, 9.03, 33.68], [-6.93, 3.38, 32.24], [-4.05, 7.61, 32.24], [-9.5, 4.18, 30.85], [-6.59, 8.38, 30.74], [-7.47, 4.8, 30.78], [-4.06, 7.82, 29.43], [-7.1, 3.54, 29.17], [-6.57, 8.25, 27.83], [-7.73, 11.21, 28.08], [-4.66, 9.19, 27.75], [-3.56, 8.14, 26.48], [-2.92, 4.69, 37.68], [-5.51, 5.57, 36.55], [-4.48, 2.83, 36.43], [-3.52, 6.25, 36.67], [-1.95, 2.12, 35.3], [-3.0, 4.89, 35.02], [-4.42, 2.7, 33.63], [-5.51, 5.56, 33.7], [-2.43, 3.38, 33.68], [-2.96, 4.79, 32.24], [-1.88, 1.96, 32.24], [-5.5, 5.54, 30.79], [-4.43, 2.75, 30.84], [-3.52, 6.25, 30.78], [-1.98, 2.13, 29.48], [-2.96, 4.96, 29.25], [-4.48, 2.91, 28.11], [-5.45, 5.7, 28.01], [-2.46, 3.5, 27.81], [-2.05, 1.95, 26.59], [1.04, 6.1, 37.68], [-1.55, 6.98, 36.55], [-0.52, 4.25, 36.43], [-1.36, 0.6, 36.67], [-14.2, 10.59, 35.3], [0.96, 6.3, 35.02], [-0.46, 4.12, 33.63], [-1.54, 6.97, 33.7], [-14.68, 11.86, 33.68], [1.0, 6.2, 32.24], [-14.13, 10.44, 32.24], [-1.55, 6.99, 30.82], [-0.47, 4.15, 30.78], [0.45, 7.61, 30.76], [-14.22, 10.53, 29.49], [1.01, 6.27, 29.19], [-0.43, 4.14, 27.93], [-1.51, 7.01, 27.98], [-14.63, 11.81, 27.74], [-14.18, 9.97, 26.83], [-13.01, 7.51, 37.68], [-15.6, 8.4, 36.55], [-12.77, 12.72, 36.43], [-13.61, 9.07, 36.67], [-10.24, 12.0, 35.3], [-13.09, 7.71, 35.02], [-12.71, 12.59, 33.63], [-15.59, 8.38, 33.7], [-12.52, 6.21, 33.68], [-13.05, 7.61, 32.24], [-10.17, 11.85, 32.24], [-15.61, 8.37, 30.89], [-12.7, 12.61, 30.74], [-13.59, 8.98, 30.76], [-10.21, 11.97, 29.38], [-13.22, 7.67, 29.1], [-12.59, 12.37, 27.86], [-15.82, 8.45, 28.12], [-12.47, 6.23, 27.61], [-9.68, 11.95, 26.39]], "largest_force_eV_per_A": 0.066}, "notes_on_the_results": {"warnings": ["The joined cell has rearranged, moving an atom of Mg in SrMg₂N₂ by 2.1 Å, and another search could end elsewhere.", "The crystals have begun to react or mix, and the values include that. These atoms have lost at least half of their shortest bonds to their own crystal, and are bonded to the other: 1 Sr of SrMg₂N₂ (from Mg to C) and 1 Mg of SrMg₂N₂ (from N to C)."]}, "run_times": ["structure search with the learned potential PET-MAD and D3 (275 atoms): 618 s on 16 vCPUs (Intel Xeon).", "r²SCAN+rVV10 potentials and edges of a bulk crystal in our DFT code (5 atoms): 6 s on 16 vCPUs (AMD EPYC).", "HSE06 band edges of a bulk crystal in our DFT code (5 atoms): 9 s on 16 vCPUs (Intel Xeon).", "r²SCAN+rVV10 relaxation of a slab in our DFT code, 6 runs (100 to 275 atoms): 55 to 1,765 s each on 16 vCPUs (AMD EPYC).", "r²SCAN+rVV10 single point of a slab in our DFT code, 2 runs (275 atoms): 414 to 653 s each on 60 vCPUs (AMD EPYC, Intel Xeon).", "r²SCAN+rVV10 single point of a slab in our DFT code, 4 runs (100 to 175 atoms): 104 to 268 s each on 16 vCPUs (AMD EPYC, Intel Xeon).", "r²SCAN+rVV10 relaxation of a slab in our DFT code (275 atoms): 6,615 s on 16 vCPUs (AMD EPYC).", "r²SCAN+rVV10 single point of a slab in our DFT code (275 atoms): 2,065 s on 60 vCPUs (AMD EPYC)."]}